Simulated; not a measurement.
{"formula": "Pd2Cm2O7", "space_group": "Fd-3m", "property": "magnetic ground state among collinear orders", "method": {"name": "r²SCAN", "program": "dft", "known_error": "On compounds of Ce, Yb and the actinides in our tests, it told rightly whether a magnet has a net moment or is an antiferromagnet in 29 of 41, and gave moments to 30 of 43 that have no magnetic order."}, "notes": ["The moments are spins alone, and a site's is that within a sphere whose radius is about 0.4 of its atom's shortest bond.", "The values with spin–orbit coupling rest on a further run, with no atom moved and the spins started along c. All the others leave it out.", "Nearly all the compounds of Cm from which the hull is built are copies of like elements' compounds, so a missing competing phase is likelier than usual.", "The ground state's two gaps alone don't show whether spin–orbit coupling has inverted the bands.", "With spin–orbit coupling a gap in r²SCAN is usually too narrow, unless the bands are inverted, so it needn't be nearer the real one than the gap without."], "caution": "Some of these results are doubtful; see the notes after them.", "structure": {"origin_choice": 2, "cell": {"a": 10.34}, "sites": [["Pd", "16c", 0, 0, 0], ["Cm", "16d", 0.5, 0.5, 0.5], ["O", "8b", 0.375, 0.375, 0.375], ["O", "48f", 0.3348, 0.125, 0.125]], "relaxed_in": "r²SCAN", "starting_structure": "a guess, made by putting other elements into another crystal's structure, with its cell estimated from like compounds, by learned potentials and a fit to DFT's volumes"}, "values": {"magnetic_order": "antiferromagnetic", "kind_of_order_is_decided_in_this_method": true, "net_moment_μB_per_formula_unit": 0.0, "site_moments_μB": {"Cm": [6.22, -6.22]}, "with_spin_orbit": {"sizes_of_spin_moments_μB": {"Cm": 6.02}}, "without_it_on_the_same_k_points": {"sizes_of_spin_moments_μB": {"Cm": 6.22}}, "list_of_orders": [{"order": "the ground state's order (spins opposed in 2/3 of the Cm–Cm pairs at 3.66 Å and 2/3 at 6.33 Å)", "energy_meV_per_magnetic_atom": -17.2}, {"order": "spins opposed in 2/3 of the Cm–Cm pairs at 3.66 Å and 1/3 at 6.33 Å", "energy_meV_per_magnetic_atom": -16.8}, {"order": "spins opposed in 1/3 of the Cm–Cm pairs at 3.66 Å and 2/3 at 6.33 Å", "energy_meV_per_magnetic_atom": -9.0}, {"order": "parallel spins", "energy_meV_per_magnetic_atom": 0}]}, "ground_state": {"method": "r²SCAN", "program": "dft", "energy_above_hull_meV_per_atom": 0}, "notes_on_the_results": {"notes": ["By their coarse meshes of k-points, the list's energies can be several meV off.", "Spins are opposed in 2/3 of the Cm–Cm pairs at 3.66 Å. The spins form alternating (100) layers, 2.6 Å apart.", "This is the lowest state found from eight collinear starts. The list's distances and energies, per Cm, are from rougher runs with fewer k-points, on the structure relaxed from parallel spins. With the full k-points, and relaxed only where that promised a gain, this state lies 17.0 meV per Cm below parallel spins. Relaxing this order promised next to no gain, so its structure is the one to which the parallel start relaxed. In the list, the state at 0 is a metal.", "In r²SCAN, a gap as narrow as this crystal's is often half the real one, or less."]}}